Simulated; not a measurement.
{"series": "Substitutes for Ti, and its vacancy, at the prismatic ⟨a⟩ edge dislocation in Ti", "what_changes": "the defect", "about": "These values are gathered from the members' own records, and the series may have further members that aren't given here. A pair of members is compared in the methods that have both. The methods disagree on it if two put it in opposite orders, each by more than any stated margin, and it's otherwise too close to tell if one is within that margin. Signs are counted likewise. A percentage is null where the mean size is within the margin. Agreement between methods doesn't show that they're right.", "quantities": [{"quantity": "the binding energy at the best place found, in eV (positive for attraction)", "methods_and_checks": ["Plane-wave PAW DFT, on periodic arrays of dislocations 1 to 4 nm apart. PBEsol relaxed the structures, or RPBE those of Fe, Co and Ni, and the other methods are single points. This kind of calculation narrowly missed its check against measurements. r²SCAN gave 9 of 13 bindings within a factor of 1.5 (median error 18%), while H in Al, N in Fe, O in Ta and Ag in Al were 36 to 70% too weak. Differences between like cases had 13 of 16 signs right, but a median error of 53%, where 50% was allowed. That covers only the hosts Al, Fe, Ni, Cu, Ag, Ta and W."], "members": [{"member": "vacancy"}, {"member": "Mg"}, {"member": "Al", "PBEsol": 0.06, "RPBE": 0.14}, {"member": "Si"}, {"member": "P"}, {"member": "S"}, {"member": "Ar"}, {"member": "Sc"}, {"member": "V"}, {"member": "Cr", "note": "Its record lists doubts."}, {"member": "Mn", "note": "Its record lists doubts."}, {"member": "Fe"}, {"member": "Co"}, {"member": "Ni"}, {"member": "Cu", "RPBE": 0.6}, {"member": "Zn"}, {"member": "Ga"}, {"member": "Ge", "PBEsol": 0.4}, {"member": "Zr", "PBEsol": 0.4}, {"member": "Nb"}, {"member": "Mo", "PBEsol": 0.8}, {"member": "Ru"}, {"member": "Rh"}, {"member": "Pd"}, {"member": "Ag"}, {"member": "In"}, {"member": "Sn"}, {"member": "Sb"}, {"member": "Hf"}, {"member": "Ta", "PBEsol": 0.2, "RPBE": 0.17}, {"member": "W"}, {"member": "Re", "PBEsol": 1.0, "RPBE": 1.0}, {"member": "Os"}, {"member": "Ir", "PBEsol": 1.0}, {"member": "Pt"}, {"member": "Au"}, {"member": "Bi", "RPBE": 0.6}]}]}